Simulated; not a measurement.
{"material": "Im-3m Ta(111) on P-3m1 Ge₂As₂Te₅(0001)", "family": "metals on semiconductors and insulators", "design": {"substrate": "Ge2As2Te5", "film": "Ta", "fit": 1}, "method": "One abrupt interface between two stoichiometric slabs in vacuum, at 0 K, with the film strained to the substrate. Indices are on the axes of each space group's standard setting. Each crystal was relaxed beforehand in r²SCAN+rVV10 in VASP. The learned potential PET-MAD ranked its faces and endings, and with D3 chose the arrangement, and but for magnetic metals and some other magnets set the film's thinning and inner displacements and each slab's far face, which DFT holds as they are. r²SCAN+rVV10 in our DFT code (PAW, 480 eV, dipole correction) relaxed up to 6 Å on each side of the interface, and the same atoms of each slab alone, for up to three pairs of endings. The values are those of the pair with the highest work of separation less the cost of its two cuts, which is the potential's less what the bare slabs gain in DFT. Band edges are those of the unstrained bulk crystals in HSE06, plus any spin–orbit shift from r²SCAN in VASP, lined up by the atoms' potentials in each slab's middle, and followed to the interface along any field there.", "check_against_measurements": {"summary": "The barriers were compared with published measurements on 249 pairs, whatever face was measured and with a pair's two barriers related by its measured gap, and were 0.45 eV off for electrons and 0.53 for holes (root mean square), with the largest misses on wide gaps. Their differences between two substrates under one metal beat predicting none, though for electrons only narrowly without the gaps of over 5 eV, but those between two metals on one substrate didn't: they were 0.44 eV off against 0.38, though 70% of those measured at 0.2 eV or more had the right sign. The works were compared with those of 62 pairs, mostly from liquid drops on ceramics or glass and then raised by 28% (the median by which the solid metals' calculated surface energies exceed their liquids' measured surface tensions), and were 0.76 J/m² too high on average, most of all on nitrides, SiC and diamond, and their differences were worse than predicting none (1.04 against 0.54 J/m²). The dipole is unchecked. Where two metals' barriers were calculated to differ by 0.65 eV or more, the measured difference was typically a third of that, so a ranking of metals is the calculation's, and may not hold in real contacts. The 25 electron barriers that were calculated at 0.6 eV or less, with 1.5 eV or more for holes, were 0.5 eV too low on average. About a fifth of the library was added after this comparison: most of its magnets, ordered alloys and semimetals, every crystal of over 24 atoms, and those with Pr, Nd or a noble gas. Eleven electron barriers with those metals, seven of them Cr's, were then 0.77 eV off, or 0.43 without Cr on BN, which was 2.2 eV too low. Three more were stopped unfinished.", "properties": {"electron barrier": {"bar": "missed, with an error in a change of substrate of 0.63 eV, against a bar of 0.40 and 1.31 for predicting no change", "least_change_taken_as_resolved": "0.65 eV"}, "hole barrier": {"bar": "missed, with an error in a change of substrate of 0.80 eV, against a bar of 0.40 and 1.71 for predicting no change", "least_change_taken_as_resolved": "0.8 eV"}}, "failed": {"a barrier's change between two metals on one substrate": "an error of 0.44 eV, against a bar of 0.40 and 0.38 for predicting no change", "work of separation": "an error in a change of 1.04 J/m², against a bar of 0.45 and 0.54 for predicting no change"}}, "known_limit": "Against measurements of liquid metals on crystals with a gap, this method's works of separation did worse than predicting no change. They are those of ideal, clean faces, and can be many times the measured ones, above all on diamond, SiC and nitrides.", "warnings": ["Spin–orbit coupling may close or invert Ge₂As₂Te₅'s gap, which these edges don't allow for, so they may be out by a few tenths of an eV.", "Nothing tests how far the two crystals would react in time, or whether this interface could be grown. Other faces, endings or oxygen contents can give very different values."], "caution": "Some of these results are doubtful; see the notes after them.", "substrate": {"formula": "Ge2As2Te5", "space_group": "P-3m1", "lattice_lengths_A": [4.111, 4.111, 16.885], "face": "(0001)", "cells_in_the_ending": 1, "outer_planes_before_relaxing": "Te, As at 1.5 Å", "on_the_relaxed_bare_face": "each element's outermost atom lies at a depth of 0.0 Å for Te, 1.5 Å for As and 5.1 Å for Ge", "hse06_gap_eV": 0.45, "r2scan_rvv10_gap_without_spin_orbit_coupling_eV": 0.33, "spin_orbit_coupling_included": true, "bare_ionisation_energy_eV": 4.76, "bare_electron_affinity_eV": 4.31}, "film": {"formula": "Ta", "space_group": "Im-3m", "lattice_lengths_A": [3.294, 3.294, 3.294], "face": "(111)", "cells_in_the_ending": 1, "outer_planes_before_relaxing": "Ta, Ta at 1.0 Å, Ta at 1.9 Å, Ta at 2.9 Å", "note": "The lattice lengths are the unstrained crystal's, and the bare levels the strained film's.", "bare_work_function_eV": 4.01}, "fit": "3 cells of Ta(111) on 4 of Ge₂As₂Te₅(0001), with [11-2] along [11-20], in 58.5 Å² and 111 atoms; the film is strained by +1.9% and +1.9% in the plane and −1.8% along its normal", "values": {"electron_barrier_eV": 0.43, "hole_barrier_eV": 0.02, "work_of_separation_J_per_m2": 3.1, "shortest_distance_across_A": 2.69, "interface_dipole_eV": -0.73}, "standard_errors": {"electron_barrier_eV": 0.2, "hole_barrier_eV": 0.2, "interface_dipole_eV": 0.2}, "definitions": {"electron_barrier_eV": "The substrate's conduction edge less the Fermi level.", "hole_barrier_eV": "The Fermi level less the substrate's valence edge.", "work_of_separation_J_per_m2": "The energy to part the interface into two relaxed slabs, with the film still strained.", "shortest_distance_across_A": "The shortest distance between an atom of the substrate and one of the film.", "interface_dipole_eV": "How far joining raises the film's levels against the substrate's, from where a common vacuum level puts them.", "standard_errors": "Rough allowances for tied endings, a field in a slab, charge in r²SCAN's bands or a semimetal's gap on the k-mesh. They aren't statistical, and leave out the method's own error."}, "search": ["the learned potential PET-MAD, with D3's dispersion, relaxed 32 placings, and has a work of separation of 3.24 J/m² for this one", "Ge₂As₂Te₅ ends, before relaxing and in one cell of its face, in Te, As at 1.5 Å"], "other_endings": [], "bonding": "shortest distance across 2.69 Å (Ta–Te, the film's atom first); contacts within 1.17 times their covalent radii and 0.7 Å of both atoms' shortest: Ta–Te 37.6 per nm² at 2.69–3.22 Å, Ta–As 3.4 per nm² at 2.76–2.87 Å", "structure": {"cell_A": [[8.222, 0.0, 0.0], [-4.111, 7.12, 0.0], [0.0, 0.0, 57.6]], "symbols": "Te As Te Ge Te Ge Te As Te Te As Te Ge Te Ge Te As Te Te As Te Ge Te Ge Te As Te Te As Te Ge Te Ge Te As Te Te As Te Ge Te Ge Te As Te Te As Te Ge Te Ge Te As Te Te As Te Ge Te Ge Te As Te Te As Te Ge Te Ge Te As Te Ta Ta Ta Ta Ta Ta Ta Ta Ta Ta Ta Ta Ta Ta Ta Ta Ta Ta Ta Ta Ta Ta Ta Ta Ta Ta Ta Ta Ta Ta Ta Ta Ta Ta Ta Ta Ta Ta Ta", "substrate_atoms": 72, "positions_from_the_learned_potential_A": [[2.06, 1.19, 6.94], [0.0, 0.0, 8.5], [0.0, 2.37, 10.33], [2.06, 1.19, 12.03], [0.0, 0.0, 13.8], [-0.0, 2.37, 15.57], [2.06, 1.19, 17.28], [0.0, 0.0, 19.14], [-0.0, 2.37, 20.68], [2.06, 1.19, 23.81], [0.0, 0.0, 25.35], [-0.0, 2.37, 27.21], [2.06, 1.19, 28.91], [0.0, 0.0, 30.69], [-0.0, 2.37, 32.46], [2.05, 1.14, 34.04], [2.86, 6.43, 36.78], [0.01, 1.46, 38.86], [0.0, 4.75, 6.94], [-2.05, 3.56, 8.5], [-2.05, 5.94, 10.33], [-0.0, 4.75, 12.03], [-2.06, 3.56, 13.8], [-2.06, 5.93, 15.57], [-0.0, 4.75, 17.28], [-2.06, 3.56, 19.14], [-2.06, 5.93, 20.68], [-0.0, 4.75, 23.81], [-2.06, 3.56, 25.35], [-2.06, 5.93, 27.21], [-0.0, 4.75, 28.91], [-2.06, 3.56, 30.69], [-2.06, 5.93, 32.46], [0.03, 4.78, 34.16], [-1.25, 2.93, 37.0], [-2.56, 5.83, 38.16], [6.17, 1.19, 6.94], [4.11, 0.0, 8.5], [4.12, 2.37, 10.33], [6.17, 1.19, 12.03], [-0.0, 7.12, 13.8], [4.11, 2.37, 15.57], [6.17, 1.19, 17.28], [-0.0, 7.12, 19.14], [4.11, 2.37, 20.68], [6.17, 1.19, 23.81], [-0.0, 7.12, 25.35], [4.11, 2.37, 27.21], [6.17, 1.19, 28.91], [-0.0, 7.12, 30.69], [4.11, 2.37, 32.46], [6.14, 1.18, 33.94], [5.35, 1.17, 36.48], [3.78, 3.07, 38.78], [4.11, 4.75, 6.94], [2.06, 3.56, 8.5], [2.06, 5.94, 10.33], [4.11, 4.75, 12.03], [2.06, 3.56, 13.8], [2.06, 5.93, 15.57], [4.11, 4.75, 17.28], [2.06, 3.56, 19.14], [2.06, 5.93, 20.68], [4.11, 4.75, 23.81], [2.06, 3.56, 25.35], [2.06, 5.93, 27.21], [4.11, 4.75, 28.91], [2.06, 3.56, 30.69], [2.06, 5.93, 32.46], [4.14, 4.63, 34.16], [2.08, 4.28, 35.82], [0.51, 5.71, 38.89], [-1.31, 3.45, 50.66], [4.17, 3.44, 49.93], [5.55, 1.07, 49.22], [2.81, 5.82, 48.11], [4.17, 3.44, 47.22], [5.54, 1.07, 46.29], [-1.31, 3.44, 45.34], [4.17, 3.42, 44.43], [5.56, 1.06, 43.4], [-1.31, 3.44, 42.48], [4.18, 3.42, 41.58], [5.57, 1.03, 40.52], [-1.52, 3.61, 39.69], [2.8, 5.82, 50.66], [0.06, 5.82, 49.93], [1.44, 3.44, 49.22], [2.81, 1.07, 48.11], [0.06, 5.81, 47.22], [1.43, 3.44, 46.29], [2.8, 5.81, 45.34], [0.09, 5.81, 44.45], [1.43, 3.45, 43.42], [2.82, 5.8, 42.45], [0.07, 5.81, 41.65], [1.41, 3.44, 40.58], [3.13, 5.87, 39.56], [2.8, 1.07, 50.66], [0.06, 1.07, 49.93], [-2.67, 5.82, 49.22], [-1.31, 3.44, 48.11], [0.06, 1.07, 47.22], [-2.68, 5.81, 46.29], [2.8, 1.07, 45.34], [0.05, 1.08, 44.44], [-2.68, 5.8, 43.6], [2.8, 1.07, 42.49], [0.04, 1.06, 41.67], [-2.69, 5.81, 40.95], [2.72, 0.78, 39.8]], "relaxed_positions_A": [[2.06, 1.19, 6.94], [0.0, 0.0, 8.5], [0.0, 2.37, 10.33], [2.06, 1.19, 12.03], [0.0, 0.0, 13.8], [0.0, 2.37, 15.57], [2.06, 1.19, 17.28], [0.0, 0.0, 19.14], [0.0, 2.37, 20.68], [2.06, 1.19, 23.81], [0.0, 0.0, 25.35], [0.0, 2.37, 27.21], [2.06, 1.19, 28.91], [0.0, 0.0, 30.69], [0.0, 2.37, 32.46], [2.07, 1.16, 34.03], [2.87, 6.4, 36.83], [0.04, 1.42, 38.86], [0.0, 4.75, 6.94], [-2.05, 3.56, 8.5], [-2.05, 5.94, 10.33], [0.0, 4.75, 12.03], [-2.06, 3.56, 13.8], [-2.06, 5.93, 15.57], [0.0, 4.75, 17.28], [-2.06, 3.56, 19.14], [-2.06, 5.93, 20.68], [0.0, 4.75, 23.81], [-2.06, 3.56, 25.35], [-2.06, 5.93, 27.21], [0.0, 4.75, 28.91], [-2.06, 3.56, 30.69], [-2.06, 5.93, 32.46], [0.03, 4.79, 34.18], [-1.28, 2.92, 37.04], [-2.58, 5.8, 38.21], [6.17, 1.19, 6.94], [4.11, 0.0, 8.5], [4.12, 2.37, 10.33], [6.17, 1.19, 12.03], [0.0, 7.12, 13.8], [4.11, 2.37, 15.57], [6.17, 1.19, 17.28], [0.0, 7.12, 19.14], [4.11, 2.37, 20.68], [6.17, 1.19, 23.81], [0.0, 7.12, 25.35], [4.11, 2.37, 27.21], [6.17, 1.19, 28.91], [0.0, 7.12, 30.69], [4.11, 2.37, 32.46], [6.17, 1.17, 33.96], [5.32, 1.14, 36.47], [3.81, 3.07, 38.82], [4.11, 4.75, 6.94], [2.06, 3.56, 8.5], [2.06, 5.94, 10.33], [4.11, 4.75, 12.03], [2.06, 3.56, 13.8], [2.06, 5.93, 15.57], [4.11, 4.75, 17.28], [2.06, 3.56, 19.14], [2.06, 5.93, 20.68], [4.11, 4.75, 23.81], [2.06, 3.56, 25.35], [2.06, 5.93, 27.21], [4.11, 4.75, 28.91], [2.06, 3.56, 30.69], [2.06, 5.93, 32.46], [4.17, 4.59, 34.22], [2.06, 4.26, 35.8], [0.49, 5.68, 38.9], [-1.29, 3.44, 50.66], [4.19, 3.44, 49.93], [5.56, 1.06, 49.22], [2.82, 5.81, 48.11], [4.19, 3.44, 47.22], [5.56, 1.06, 46.29], [-1.29, 3.44, 45.34], [4.18, 3.41, 44.46], [5.58, 1.08, 43.45], [-1.3, 3.46, 42.51], [4.2, 3.42, 41.63], [5.56, 1.04, 40.56], [-1.45, 3.56, 39.72], [2.82, 5.82, 50.66], [0.08, 5.81, 49.93], [1.45, 3.44, 49.22], [2.82, 1.07, 48.11], [0.08, 5.81, 47.22], [1.45, 3.44, 46.29], [2.82, 5.81, 45.34], [0.11, 5.83, 44.47], [1.45, 3.47, 43.44], [2.85, 5.82, 42.5], [0.11, 5.8, 41.68], [1.43, 3.42, 40.62], [3.07, 5.84, 39.63], [2.82, 1.07, 50.66], [0.08, 1.06, 49.93], [-2.66, 5.81, 49.22], [-1.29, 3.44, 48.11], [0.08, 1.06, 47.22], [-2.66, 5.81, 46.29], [2.82, 1.06, 45.34], [0.07, 1.09, 44.47], [-2.66, 5.82, 43.62], [2.82, 1.07, 42.54], [0.05, 1.1, 41.66], [-2.68, 5.8, 40.97], [2.73, 0.8, 39.83]], "largest_force_eV_per_A": 0.043}, "notes_on_the_results": {"warnings": ["The Fermi level has reached r²SCAN's own valence band, whose carriers hold it back, so the barriers are less sure. The edges are read just behind the relaxed atoms.", "The joined cell has rearranged, moving an atom of Te in Ge₂As₂Te₅ by 2.1 Å, and another search could end elsewhere."]}, "run_times": ["structure search with the learned potential PET-MAD and D3 (111 atoms): 254 s on 16 vCPUs (AMD EPYC).", "r²SCAN+rVV10 potentials and edges of a bulk crystal in our DFT code (9 atoms): 10 s on 16 vCPUs (Intel Xeon).", "HSE06 band edges of a bulk crystal in our DFT code (9 atoms): 16 s on 16 vCPUs (Intel Xeon).", "r²SCAN+rVV10 relaxation of a slab in our DFT code, 3 runs (39 to 111 atoms): 55 to 374 s each on 16 vCPUs (AMD EPYC, Intel Xeon).", "r²SCAN+rVV10 single point of a slab in our DFT code (111 atoms): 382 s on 60 vCPUs (Intel Xeon).", "r²SCAN+rVV10 single point of a slab in our DFT code, 2 runs (39 to 72 atoms): 83 to 156 s each on 16 vCPUs (AMD EPYC, Intel Xeon)."]}